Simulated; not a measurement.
{"material": "Pm-3m Cu₃Au(100) on Pnma Sb₂S₃(100)", "family": "metals on semiconductors and insulators", "design": {"substrate": "Sb2S3", "film": "Cu3Au", "fit": 1}, "method": "One abrupt interface between two stoichiometric slabs in vacuum, at 0 K, with the film strained to the substrate. Indices are on the axes of each space group's standard setting. Each crystal was relaxed beforehand in r²SCAN+rVV10 in VASP. The learned potential PET-MAD ranked its faces and endings, and with D3 chose the arrangement, and but for magnetic metals and some other magnets set the film's thinning and inner displacements and each slab's far face, which DFT holds as they are. r²SCAN+rVV10 in our DFT code (PAW, 480 eV, dipole correction) relaxed up to 6 Å on each side of the interface, and the same atoms of each slab alone, for up to three pairs of endings. The values are those of the pair with the highest work of separation less the cost of its two cuts, which is the potential's less what the bare slabs gain in DFT. Band edges are those of the unstrained bulk crystals in HSE06, plus any spin–orbit shift from r²SCAN in VASP, lined up by the atoms' potentials in each slab's middle, and followed to the interface along any field there.", "check_against_measurements": {"summary": "The barriers were compared with published measurements on 249 pairs, whatever face was measured and with a pair's two barriers related by its measured gap, and were 0.45 eV off for electrons and 0.53 for holes (root mean square), with the largest misses on wide gaps. Their differences between two substrates under one metal beat predicting none, though for electrons only narrowly without the gaps of over 5 eV, but those between two metals on one substrate didn't: they were 0.44 eV off against 0.38, though 70% of those measured at 0.2 eV or more had the right sign. The works were compared with those of 62 pairs, mostly from liquid drops on ceramics or glass and then raised by 28% (the median by which the solid metals' calculated surface energies exceed their liquids' measured surface tensions), and were 0.76 J/m² too high on average, most of all on nitrides, SiC and diamond, and their differences were worse than predicting none (1.04 against 0.54 J/m²). The dipole is unchecked. Where two metals' barriers were calculated to differ by 0.65 eV or more, the measured difference was typically a third of that, so a ranking of metals is the calculation's, and may not hold in real contacts. The 25 electron barriers that were calculated at 0.6 eV or less, with 1.5 eV or more for holes, were 0.5 eV too low on average. About a fifth of the library was added after this comparison: most of its magnets, ordered alloys and semimetals, every crystal of over 24 atoms, and those with Pr, Nd or a noble gas. Eleven electron barriers with those metals, seven of them Cr's, were then 0.77 eV off, or 0.43 without Cr on BN, which was 2.2 eV too low. Three more were stopped unfinished.", "properties": {"electron barrier": {"bar": "missed, with an error in a change of substrate of 0.63 eV, against a bar of 0.40 and 1.31 for predicting no change", "least_change_taken_as_resolved": "0.65 eV"}, "hole barrier": {"bar": "missed, with an error in a change of substrate of 0.80 eV, against a bar of 0.40 and 1.71 for predicting no change", "least_change_taken_as_resolved": "0.8 eV"}}, "failed": {"a barrier's change between two metals on one substrate": "an error of 0.44 eV, against a bar of 0.40 and 0.38 for predicting no change", "work of separation": "an error in a change of 1.04 J/m², against a bar of 0.45 and 0.54 for predicting no change"}}, "known_limit": "Against measurements of liquid metals on crystals with a gap, this method's works of separation did worse than predicting no change. They are those of ideal, clean faces, and can be many times the measured ones, above all on diamond, SiC and nitrides.", "warnings": ["Nothing tests how far the two crystals would react in time, or whether this interface could be grown. Other faces, endings or oxygen contents can give very different values."], "substrate": {"formula": "Sb2S3", "space_group": "Pnma", "lattice_lengths_A": [11.443, 3.839, 11.22], "face": "(100)", "cells_in_the_ending": 1, "outer_planes_before_relaxing": "S, SbS at 0.8 Å, SbS at 1.9 Å, SbS at 2.8 Å", "on_the_relaxed_bare_face": "each element's outermost atom lies at a depth of 0.0 Å for S and 0.7 Å for Sb", "hse06_gap_eV": 1.78, "r2scan_rvv10_gap_without_spin_orbit_coupling_eV": 1.47, "spin_orbit_coupling_included": true, "bare_ionisation_energy_eV": 5.77, "bare_electron_affinity_eV": 3.98}, "film": {"formula": "Cu3Au", "space_group": "Pm-3m", "lattice_lengths_A": [3.726, 3.726, 3.726], "face": "(100)", "cells_in_the_ending": 1, "outer_planes_before_relaxing": "Cu₂, CuAu at 1.9 Å", "on_the_relaxed_bare_face": "each element's outermost atom lies at a depth of 0.0 Å for Cu and 1.8 Å for Au", "note": "The lattice lengths are the unstrained crystal's, and the bare levels the strained film's.", "bare_work_function_eV": 4.57}, "fit": "3 cells of Cu₃Au(100) on 1 of Sb₂S₃(100), with [010] along [010], in 43.1 Å² and 88 atoms; the film is strained by +3.0% and +0.4% in the plane and −2.2% along its normal", "values": {"electron_barrier_eV": 0.73, "hole_barrier_eV": 1.06, "work_of_separation_J_per_m2": 1.17, "shortest_distance_across_A": 2.26, "interface_dipole_eV": -0.14}, "standard_errors": {}, "definitions": {"electron_barrier_eV": "The substrate's conduction edge less the Fermi level.", "hole_barrier_eV": "The Fermi level less the substrate's valence edge.", "work_of_separation_J_per_m2": "The energy to part the interface into two relaxed slabs, with the film still strained.", "shortest_distance_across_A": "The shortest distance between an atom of the substrate and one of the film.", "interface_dipole_eV": "How far joining raises the film's levels against the substrate's, from where a common vacuum level puts them."}, "search": ["the learned potential PET-MAD, with D3's dispersion, relaxed 32 placings of 2 pairs of endings, and has a work of separation of 1.37 J/m² for this one", "Sb₂S₃ ends, before relaxing and in one cell of its face, in S, SbS at 0.8 Å, SbS at 1.9 Å, SbS at 2.8 Å", "Cu₃Au ends, before relaxing and in one cell of its face, in Cu₂, CuAu at 1.9 Å"], "other_endings": ["in the same DFT with Cu₃Au ending in CuAu, Cu₂ at 1.9 Å, which ranks 0.42 J/m² behind: electron barrier 0.47 eV, hole barrier 1.32 eV, dipole +0.48 eV and work of separation 0.76 J/m², with a bare work function of 4.93 eV for Cu₃Au and Cu–S nearest across (its joined cell's furthest atom, of S, moved 0.33 Å)"], "bonding": "shortest distance across 2.26 Å (Cu–S, the film's atom first); contacts within 1.17 times their covalent radii and 0.7 Å of both atoms' shortest: Cu–S 11.6 per nm² at 2.26–2.59 Å, Cu–Sb 7.0 per nm² at 2.52–2.80 Å", "structure": {"cell_A": [[3.839, 0.0, 0.0], [0.0, 11.22, 0.0], [0.0, 0.0, 50.4]], "symbols": "S Sb S S Sb Sb S S Sb S S Sb S S Sb Sb S S Sb S S Sb S S Sb Sb S S Sb S S Sb S S Sb Sb S S Sb S Cu Au Cu Cu Cu Au Cu Cu Cu Au Cu Cu Cu Au Cu Cu Cu Au Cu Cu Cu Au Cu Cu Cu Au Cu Cu Cu Au Cu Cu Cu Au Cu Cu Cu Au Cu Cu Cu Au Cu Cu Cu Au Cu Cu", "substrate_atoms": 40, "positions_from_the_learned_potential_A": [[0.95, 2.08, 7.15], [2.87, 0.43, 7.84], [2.87, 4.95, 7.89], [0.96, 9.77, 8.97], [0.95, 3.83, 9.08], [2.87, 7.6, 9.83], [2.87, 1.31, 10.11], [0.95, 6.25, 10.86], [0.95, 10.8, 11.21], [2.87, 9.02, 11.88], [0.96, 3.47, 12.88], [2.88, 5.22, 13.54], [2.88, 0.68, 13.81], [0.96, 6.98, 14.66], [0.96, 1.95, 14.9], [2.88, 9.27, 15.56], [2.88, 4.24, 15.8], [0.96, 10.54, 16.65], [0.96, 6.0, 16.92], [2.88, 7.75, 17.57], [0.96, 2.14, 18.6], [2.88, 0.39, 19.26], [2.88, 4.93, 19.53], [0.96, 9.85, 20.38], [0.96, 3.66, 20.62], [2.88, 7.56, 21.28], [2.88, 1.37, 21.52], [0.96, 6.29, 22.37], [0.96, 10.83, 22.64], [2.88, 9.08, 23.3], [1.1, 3.59, 24.36], [3.31, 5.47, 25.0], [2.98, 0.66, 25.26], [1.05, 7.21, 26.16], [1.05, 1.94, 26.3], [3.22, 9.11, 27.14], [3.03, 4.12, 27.17], [1.12, 10.61, 28.32], [1.07, 5.29, 28.61], [3.01, 7.75, 29.32], [2.96, 3.89, 43.11], [1.03, 5.76, 43.25], [1.04, 3.89, 41.44], [2.95, 5.76, 41.43], [2.95, 3.89, 39.62], [1.03, 5.77, 39.61], [1.04, 3.9, 37.81], [2.95, 5.77, 37.81], [2.95, 3.9, 35.99], [1.04, 5.77, 35.99], [1.04, 3.88, 34.17], [2.96, 5.77, 34.19], [2.96, 3.86, 32.44], [1.05, 5.78, 32.38], [1.04, 3.77, 30.6], [2.98, 5.53, 30.6], [2.96, 0.15, 43.11], [1.03, 2.02, 43.25], [1.04, 0.15, 41.44], [2.95, 2.02, 41.43], [2.95, 0.15, 39.62], [1.03, 2.03, 39.61], [1.04, 0.16, 37.81], [2.95, 2.03, 37.81], [2.95, 0.16, 35.99], [1.04, 2.03, 35.99], [1.03, 0.15, 34.2], [2.95, 2.0, 34.19], [2.94, 0.18, 32.31], [1.03, 1.96, 32.36], [0.99, 0.27, 30.38], [2.95, 2.09, 30.57], [2.96, 7.63, 43.11], [1.03, 9.5, 43.25], [1.04, 7.63, 41.44], [2.95, 9.5, 41.43], [2.95, 7.63, 39.62], [1.03, 9.51, 39.61], [1.04, 7.64, 37.81], [2.95, 9.51, 37.81], [2.95, 7.64, 35.99], [1.04, 9.51, 35.99], [1.03, 7.66, 34.16], [2.95, 9.53, 34.16], [2.96, 7.66, 32.41], [1.02, 9.56, 32.33], [1.08, 7.64, 30.53], [2.92, 9.72, 30.49]], "relaxed_positions_A": [[0.95, 2.08, 7.15], [2.87, 0.43, 7.84], [2.87, 4.95, 7.89], [0.96, 9.77, 8.97], [0.95, 3.83, 9.08], [2.87, 7.6, 9.83], [2.87, 1.31, 10.11], [0.95, 6.25, 10.86], [0.95, 10.8, 11.21], [2.87, 9.02, 11.88], [0.96, 3.47, 12.88], [2.88, 5.22, 13.54], [2.88, 0.68, 13.81], [0.96, 6.98, 14.66], [0.96, 1.95, 14.9], [2.88, 9.27, 15.56], [2.88, 4.24, 15.8], [0.96, 10.54, 16.65], [0.96, 6.0, 16.92], [2.88, 7.75, 17.57], [0.96, 2.14, 18.6], [2.88, 0.39, 19.26], [2.88, 4.93, 19.53], [0.96, 9.85, 20.38], [0.96, 3.66, 20.62], [2.88, 7.56, 21.28], [2.88, 1.37, 21.52], [0.96, 6.29, 22.37], [0.96, 10.83, 22.64], [2.88, 9.08, 23.3], [1.11, 3.62, 24.34], [3.32, 5.5, 25.0], [2.98, 0.65, 25.21], [1.05, 7.23, 26.13], [1.05, 1.96, 26.24], [3.25, 9.16, 27.17], [3.03, 4.16, 27.18], [1.13, 10.65, 28.33], [1.06, 5.33, 28.64], [3.02, 7.75, 29.35], [2.95, 3.88, 43.15], [1.03, 5.76, 43.3], [1.03, 3.89, 41.48], [2.95, 5.75, 41.48], [2.95, 3.89, 39.67], [1.03, 5.76, 39.66], [1.03, 3.89, 37.86], [2.95, 5.76, 37.86], [2.95, 3.89, 36.04], [1.03, 5.76, 36.04], [1.03, 3.87, 34.22], [2.95, 5.76, 34.24], [2.95, 3.85, 32.48], [1.04, 5.77, 32.44], [1.03, 3.79, 30.63], [2.96, 5.52, 30.66], [2.95, 0.14, 43.15], [1.03, 2.02, 43.3], [1.03, 0.15, 41.48], [2.95, 2.01, 41.48], [2.95, 0.15, 39.67], [1.03, 2.02, 39.66], [1.03, 0.15, 37.86], [2.95, 2.02, 37.86], [2.95, 0.15, 36.04], [1.03, 2.02, 36.04], [1.03, 0.14, 34.24], [2.95, 1.99, 34.23], [2.94, 0.16, 32.35], [1.03, 1.96, 32.39], [1.0, 0.22, 30.44], [2.94, 2.1, 30.61], [2.95, 7.62, 43.15], [1.03, 9.5, 43.3], [1.03, 7.63, 41.48], [2.95, 9.49, 41.48], [2.95, 7.63, 39.67], [1.03, 9.5, 39.66], [1.03, 7.63, 37.86], [2.95, 9.5, 37.86], [2.95, 7.63, 36.04], [1.03, 9.5, 36.04], [1.03, 7.65, 34.22], [2.94, 9.52, 34.22], [2.95, 7.64, 32.46], [1.02, 9.54, 32.39], [1.09, 7.63, 30.6], [2.92, 9.66, 30.59]], "largest_force_eV_per_A": 0.02}, "run_times": ["structure search with the learned potential PET-MAD and D3 (88 atoms): 203 s on 16 vCPUs (AMD EPYC).", "r²SCAN+rVV10 potentials and edges of a bulk crystal in our DFT code (20 atoms): 6 s on 16 vCPUs (AMD EPYC).", "HSE06 band edges of a bulk crystal in our DFT code (20 atoms): 18 s on 16 vCPUs (AMD EPYC).", "r²SCAN+rVV10 relaxation of a slab in our DFT code, 5 runs (40 to 88 atoms): 26 to 560 s each on 16 vCPUs (AMD EPYC, Intel Xeon).", "r²SCAN+rVV10 single point of a slab in our DFT code, 5 runs (40 to 88 atoms): 69 to 499 s each on 16 vCPUs (Intel Xeon)."]}